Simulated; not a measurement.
{"material": "I4/mcm W₂B(001) on Fm-3m CaF₂(110)", "family": "metals on semiconductors and insulators", "design": {"substrate": "CaF2", "film": "W2B", "fit": 1}, "method": "One abrupt interface between two stoichiometric slabs in vacuum, at 0 K, with the film strained to the substrate. Indices are on the axes of each space group's standard setting. Each crystal was relaxed beforehand in r²SCAN+rVV10 in VASP. The learned potential PET-MAD ranked its faces and endings, and with D3 chose the arrangement, and but for magnetic metals and some other magnets set the film's thinning and inner displacements and each slab's far face, which DFT holds as they are. r²SCAN+rVV10 in our DFT code (PAW, 480 eV, dipole correction) relaxed up to 6 Å on each side of the interface, and the same atoms of each slab alone, for up to three pairs of endings. The values are those of the pair with the highest work of separation less the cost of its two cuts, which is the potential's less what the bare slabs gain in DFT. Band edges are those of the unstrained bulk crystals in HSE06, plus any spin–orbit shift from r²SCAN in VASP, lined up by the atoms' potentials in each slab's middle, and followed to the interface along any field there.", "check_against_measurements": {"summary": "The barriers were compared with published measurements on 249 pairs, whatever face was measured and with a pair's two barriers related by its measured gap, and were 0.45 eV off for electrons and 0.53 for holes (root mean square), with the largest misses on wide gaps. Their differences between two substrates under one metal beat predicting none, though for electrons only narrowly without the gaps of over 5 eV, but those between two metals on one substrate didn't: they were 0.44 eV off against 0.38, though 70% of those measured at 0.2 eV or more had the right sign. The works were compared with those of 62 pairs, mostly from liquid drops on ceramics or glass and then raised by 28% (the median by which the solid metals' calculated surface energies exceed their liquids' measured surface tensions), and were 0.76 J/m² too high on average, most of all on nitrides, SiC and diamond, and their differences were worse than predicting none (1.04 against 0.54 J/m²). The dipole is unchecked. Where two metals' barriers were calculated to differ by 0.65 eV or more, the measured difference was typically a third of that, so a ranking of metals is the calculation's, and may not hold in real contacts. The 25 electron barriers that were calculated at 0.6 eV or less, with 1.5 eV or more for holes, were 0.5 eV too low on average. About a fifth of the library was added after this comparison: most of its magnets, ordered alloys and semimetals, every crystal of over 24 atoms, and those with Pr, Nd or a noble gas. Eleven electron barriers with those metals, seven of them Cr's, were then 0.77 eV off, or 0.43 without Cr on BN, which was 2.2 eV too low. Three more were stopped unfinished.", "properties": {"electron barrier": {"bar": "missed, with an error in a change of substrate of 0.63 eV, against a bar of 0.40 and 1.31 for predicting no change", "least_change_taken_as_resolved": "0.65 eV"}, "hole barrier": {"bar": "missed, with an error in a change of substrate of 0.80 eV, against a bar of 0.40 and 1.71 for predicting no change", "least_change_taken_as_resolved": "0.8 eV"}}, "failed": {"a barrier's change between two metals on one substrate": "an error of 0.44 eV, against a bar of 0.40 and 0.38 for predicting no change", "work of separation": "an error in a change of 1.04 J/m², against a bar of 0.45 and 0.54 for predicting no change"}}, "known_limit": "Against measurements of liquid metals on crystals with a gap, this method's works of separation did worse than predicting no change. They are those of ideal, clean faces, and can be many times the measured ones, above all on diamond, SiC and nitrides. Our DFT code often warns that a k-mesh, which is shifted off Γ, lacks the crystal's symmetry. For 107 bulk crystals with that warning, the HSE06 gaps were within 0.1 eV of VASP's. Its effect on the slabs is untested.", "warnings": ["Nothing tests how far the two crystals would react in time, or whether this interface could be grown. Other faces, endings or oxygen contents can give very different values."], "substrate": {"formula": "CaF2", "space_group": "Fm-3m", "lattice_lengths_A": [5.427, 5.427, 5.427], "face": "(110)", "cells_in_the_ending": 1, "outer_planes_before_relaxing": "CaF₂, CaF₂ at 1.9 Å", "on_the_relaxed_bare_face": "each element's outermost atom lies at a depth of 0.0 Å for F and 0.2 Å for Ca", "hse06_gap_eV": 9.49, "r2scan_rvv10_gap_without_spin_orbit_coupling_eV": 7.94, "spin_orbit_coupling_included": false, "bare_ionisation_energy_eV": 8.78, "bare_electron_affinity_eV": -0.71}, "film": {"formula": "W2B", "space_group": "I4/mcm", "lattice_lengths_A": [5.542, 5.542, 4.753], "face": "(001)", "cells_in_the_ending": 1, "outer_planes_before_relaxing": "W₄, B₂ at 1.2 Å, W₄ at 2.4 Å", "on_the_relaxed_bare_face": "each element's outermost atom lies at a depth of 0.0 Å for W and 0.8 Å for B", "note": "The lattice lengths are the unstrained crystal's, and the bare levels the strained film's.", "bare_work_function_eV": 5.14}, "fit": "2 cells of W₂B(001) on 3 of CaF₂(110), with [010] along [001], in 62.5 Å² and 150 atoms; the film is strained by +3.9% and −2.1% in the plane and −0.5% along its normal", "values": {"electron_barrier_eV": 3.21, "hole_barrier_eV": 6.28, "work_of_separation_J_per_m2": 0.73, "shortest_distance_across_A": 2.06, "interface_dipole_eV": 2.64}, "standard_errors": {}, "definitions": {"electron_barrier_eV": "The substrate's conduction edge less the Fermi level.", "hole_barrier_eV": "The Fermi level less the substrate's valence edge.", "work_of_separation_J_per_m2": "The energy to part the interface into two relaxed slabs, with the film still strained.", "shortest_distance_across_A": "The shortest distance between an atom of the substrate and one of the film.", "interface_dipole_eV": "How far joining raises the film's levels against the substrate's, from where a common vacuum level puts them."}, "search": ["the learned potential PET-MAD, with D3's dispersion, relaxed 30 placings of 3 pairs of endings, and has a work of separation of 1.06 J/m² for this one", "CaF₂ ends, before relaxing and in one cell of its face, in CaF₂, CaF₂ at 1.9 Å", "W₂B ends, before relaxing and in one cell of its face, in W₄, B₂ at 1.2 Å, W₄ at 2.4 Å"], "other_endings": ["in the same DFT with W₂B ending in B, W₄ at 1.2 Å, B₂ at 2.4 Å (the cut goes through a plane of B₂, and leaves it partly filled, with B), which ranks 0.21 J/m² behind: electron barrier 3.38 eV, hole barrier 6.12 eV, dipole +2.42 eV and work of separation 0.58 J/m², with a bare work function of 5.09 eV for W₂B and W–F nearest across (its joined cell's furthest atom, of F, moved 1.53 Å; less sure, for a rearranged joined cell and the start of a reaction or of mixing)", "in the same DFT with W₂B ending in B₂, W₄ at 1.2 Å, B₂ at 2.4 Å, which ranks 0.31 J/m² behind: electron barrier 4.49 eV, hole barrier 5.00 eV, dipole +1.33 eV and work of separation 0.44 J/m², with a bare work function of 5.12 eV for W₂B and W–F nearest across (its joined cell's furthest atom, of F, moved 0.93 Å)"], "bonding": "shortest distance across 2.06 Å (W–F, the film's atom first); contacts within 1.17 times their covalent radii and 0.7 Å of both atoms' shortest: W–F 3.2 per nm² at 2.06–2.12 Å, W–Ca 9.6 per nm² at 3.25–3.66 Å", "structure": {"cell_A": [[0.0, 5.427, 0.0], [-11.512, 0.0, 0.0], [0.0, 0.0, 44.8]], "symbols": "Ca F F Ca F F Ca F F Ca F F Ca F F Ca F F Ca F F Ca F F Ca F F Ca F F Ca F F Ca F F Ca F F Ca F F Ca F F Ca F F Ca F F Ca F F Ca F F Ca F F Ca F F Ca F F Ca F F Ca F F Ca F F Ca F F Ca F F Ca F F Ca F F Ca F F B B W W W W B B W W W W B B W W W W B B W W W W B B W W W W B B W W W W B B W W W W B B W W W W B B W W W W B B W W W W", "substrate_atoms": 90, "positions_from_the_learned_potential_A": [[-5.75, 2.71, 7.47], [-7.67, 4.0, 7.29], [-7.67, 1.43, 7.29], [-7.67, 5.43, 9.15], [-5.75, 1.35, 9.25], [-5.75, 4.08, 9.25], [-5.76, 2.71, 11.17], [-7.67, 4.07, 11.13], [-7.67, 1.35, 11.13], [-7.67, 0.0, 13.06], [-5.76, 1.36, 13.06], [-5.76, 4.07, 13.06], [-5.76, 2.71, 14.98], [-7.67, 4.07, 14.98], [-7.67, 1.36, 14.98], [-7.67, 0.0, 16.9], [-5.76, 1.36, 16.9], [-5.76, 4.07, 16.9], [-5.76, 2.71, 18.82], [-7.67, 4.07, 18.82], [-7.67, 1.36, 18.82], [-7.68, 0.02, 20.68], [-5.79, 1.34, 20.77], [-5.74, 4.06, 20.74], [-5.76, 2.67, 22.6], [-7.52, 4.11, 22.7], [-7.8, 1.38, 22.71], [-7.63, 0.02, 24.54], [-5.82, 1.41, 24.5], [-5.75, 4.22, 25.21], [-1.92, 2.71, 7.47], [-3.83, 4.0, 7.29], [-3.83, 1.43, 7.29], [-3.84, 5.43, 9.15], [-1.92, 1.35, 9.25], [-1.92, 4.08, 9.25], [-1.92, 2.71, 11.17], [-3.84, 4.07, 11.13], [-3.84, 1.35, 11.13], [-3.84, 0.0, 13.06], [-1.92, 1.36, 13.06], [-1.92, 4.07, 13.06], [-1.92, 2.71, 14.98], [-3.84, 4.07, 14.98], [-3.84, 1.36, 14.98], [-3.84, 0.0, 16.9], [-1.92, 1.36, 16.9], [-1.92, 4.07, 16.9], [-1.92, 2.71, 18.82], [-3.84, 4.07, 18.82], [-3.84, 1.36, 18.82], [-3.83, 5.4, 20.69], [-1.89, 1.34, 20.81], [-1.93, 4.04, 20.81], [-1.95, 2.63, 22.7], [-3.89, 4.08, 22.76], [-3.88, 1.37, 22.61], [-3.92, 0.11, 24.52], [-1.86, 0.97, 24.31], [-2.82, 3.65, 25.22], [-9.59, 2.71, 7.47], [-11.51, 4.0, 7.29], [-11.51, 1.43, 7.29], [-11.51, 5.43, 9.15], [-9.59, 1.35, 9.25], [-9.59, 4.08, 9.25], [-9.59, 2.71, 11.17], [-11.51, 4.07, 11.13], [-11.51, 1.35, 11.13], [0.0, 0.0, 13.06], [-9.59, 1.36, 13.06], [-9.59, 4.07, 13.06], [-9.59, 2.71, 14.98], [0.0, 4.07, 14.98], [-11.51, 1.36, 14.98], [-11.51, 0.0, 16.9], [-9.59, 1.36, 16.9], [-9.59, 4.07, 16.9], [-9.59, 2.71, 18.82], [-11.51, 4.07, 18.82], [0.0, 1.36, 18.82], [-0.01, 0.02, 20.7], [-9.59, 1.4, 20.73], [-9.61, 4.12, 20.82], [-9.57, 2.8, 22.63], [-0.14, 4.05, 22.83], [-11.31, 1.37, 22.73], [-11.33, 0.04, 24.56], [-9.46, 1.27, 25.21], [-9.47, 4.11, 24.47], [-4.72, 2.7, 37.51], [-7.59, 5.41, 37.51], [-6.59, 1.77, 36.82], [-2.84, 3.63, 36.81], [-5.72, 4.49, 36.81], [-3.72, 0.91, 36.81], [-7.59, 5.41, 35.61], [-4.72, 2.7, 35.6], [-3.72, 4.5, 34.47], [-5.71, 0.91, 34.47], [-2.83, 1.78, 34.47], [-6.6, 3.62, 34.47], [-4.72, 2.7, 33.25], [-7.59, 5.41, 33.25], [-6.63, 1.8, 32.11], [-2.81, 3.62, 32.1], [-5.7, 4.52, 32.11], [-3.74, 0.88, 32.11], [-7.6, 5.42, 30.9], [-4.73, 2.7, 31.03], [-3.76, 4.47, 29.71], [-5.71, 0.93, 29.75], [-2.87, 1.84, 29.76], [-6.58, 3.61, 29.72], [-4.65, 2.79, 28.31], [-7.6, 0.01, 28.6], [-6.54, 1.71, 27.49], [-2.58, 3.76, 27.25], [-5.84, 4.57, 27.3], [-3.68, 0.86, 27.6], [-10.47, 2.7, 37.51], [-1.84, 5.41, 37.51], [-0.83, 1.77, 36.82], [-8.59, 3.63, 36.81], [-11.48, 4.49, 36.81], [-9.47, 0.91, 36.81], [-1.84, 5.41, 35.61], [-10.47, 2.7, 35.6], [-9.48, 4.5, 34.47], [-11.47, 0.91, 34.47], [-8.59, 1.78, 34.47], [-0.84, 3.62, 34.47], [-10.47, 2.7, 33.25], [-1.84, 5.41, 33.25], [-0.87, 1.79, 32.12], [-8.56, 3.61, 32.1], [-11.46, 4.52, 32.12], [-9.48, 0.89, 32.1], [-1.84, 5.41, 30.85], [-10.46, 2.7, 31.03], [-9.48, 4.47, 29.73], [-11.42, 0.92, 29.76], [-8.62, 1.79, 29.7], [-0.81, 3.57, 29.79], [-10.48, 2.65, 28.34], [-1.84, 5.37, 28.77], [-0.97, 1.64, 27.5], [-8.56, 3.73, 27.47], [-0.01, 4.49, 27.55], [-9.47, 0.84, 27.33]], "relaxed_positions_A": [[-5.75, 2.71, 7.47], [-7.67, 4.0, 7.29], [-7.67, 1.43, 7.29], [-7.67, 5.43, 9.15], [-5.75, 1.35, 9.25], [-5.75, 4.08, 9.25], [-5.76, 2.71, 11.17], [-7.67, 4.07, 11.13], [-7.67, 1.35, 11.13], [-7.67, 0.0, 13.06], [-5.76, 1.36, 13.06], [-5.76, 4.07, 13.06], [-5.76, 2.71, 14.98], [-7.67, 4.07, 14.98], [-7.67, 1.36, 14.98], [-7.67, 0.0, 16.9], [-5.76, 1.36, 16.9], [-5.76, 4.07, 16.9], [-5.76, 2.71, 18.82], [-7.67, 4.07, 18.82], [-7.67, 1.36, 18.82], [-7.68, 0.02, 20.72], [-5.77, 1.35, 20.7], [-5.73, 4.08, 20.69], [-5.75, 2.72, 22.57], [-7.43, 4.19, 22.7], [-7.72, 1.46, 22.56], [-7.68, 0.18, 24.51], [-5.8, 1.45, 24.41], [-5.73, 4.33, 25.29], [-1.92, 2.71, 7.47], [-3.83, 4.0, 7.29], [-3.83, 1.43, 7.29], [-3.84, 5.43, 9.15], [-1.92, 1.35, 9.25], [-1.92, 4.08, 9.25], [-1.92, 2.71, 11.17], [-3.84, 4.07, 11.13], [-3.84, 1.35, 11.13], [-3.84, 0.0, 13.06], [-1.92, 1.36, 13.06], [-1.92, 4.07, 13.06], [-1.92, 2.71, 14.98], [-3.84, 4.07, 14.98], [-3.84, 1.36, 14.98], [-3.84, 0.0, 16.9], [-1.92, 1.36, 16.9], [-1.92, 4.07, 16.9], [-1.92, 2.71, 18.82], [-3.84, 4.07, 18.82], [-3.84, 1.36, 18.82], [-3.83, 5.43, 20.72], [-1.91, 1.35, 20.75], [-1.95, 4.05, 20.74], [-1.95, 2.69, 22.67], [-3.89, 4.14, 22.74], [-3.88, 1.43, 22.55], [-3.92, 0.17, 24.51], [-1.89, 1.02, 24.2], [-2.82, 3.73, 25.27], [-9.59, 2.71, 7.47], [-11.51, 4.0, 7.29], [-11.51, 1.43, 7.29], [-11.51, 5.43, 9.15], [-9.59, 1.35, 9.25], [-9.59, 4.08, 9.25], [-9.59, 2.71, 11.17], [-11.51, 4.07, 11.13], [-11.51, 1.35, 11.13], [0.0, 0.0, 13.06], [-9.59, 1.36, 13.06], [-9.59, 4.07, 13.06], [-9.59, 2.71, 14.98], [0.0, 4.07, 14.98], [-11.51, 1.36, 14.98], [-11.51, 0.0, 16.9], [-9.59, 1.36, 16.9], [-9.59, 4.07, 16.9], [-9.59, 2.71, 18.82], [-11.51, 4.07, 18.82], [0.0, 1.36, 18.82], [-0.0, 0.02, 20.76], [-9.59, 1.35, 20.69], [-9.6, 4.09, 20.8], [-9.57, 2.79, 22.71], [-0.22, 4.16, 22.78], [-11.41, 1.48, 22.59], [-11.34, 0.2, 24.52], [-9.52, 1.53, 24.65], [-9.52, 4.37, 24.23], [-4.67, 2.82, 37.6], [-7.55, 5.53, 37.6], [-6.55, 1.89, 36.9], [-2.8, 3.75, 36.9], [-5.68, 4.61, 36.9], [-3.67, 1.03, 36.9], [-7.55, 5.53, 35.69], [-4.67, 2.82, 35.69], [-3.68, 4.62, 34.55], [-5.67, 1.03, 34.56], [-2.79, 1.9, 34.56], [-6.56, 3.74, 34.56], [-4.67, 2.82, 33.34], [-7.55, 5.53, 33.34], [-6.59, 1.9, 32.19], [-2.78, 3.75, 32.18], [-5.67, 4.64, 32.18], [-3.68, 1.0, 32.18], [-7.53, 5.52, 30.93], [-4.68, 2.83, 31.11], [-3.71, 4.58, 29.75], [-5.62, 1.07, 29.83], [-2.81, 1.96, 29.82], [-6.47, 3.71, 29.77], [-4.61, 2.88, 28.33], [-7.53, 0.1, 28.78], [-6.57, 1.77, 27.54], [-2.49, 3.89, 27.29], [-5.79, 4.72, 27.37], [-3.63, 0.95, 27.66], [-10.43, 2.82, 37.6], [-1.79, 5.53, 37.6], [-0.79, 1.89, 36.9], [-8.55, 3.75, 36.9], [-11.43, 4.61, 36.9], [-9.43, 1.03, 36.9], [-1.79, 5.53, 35.69], [-10.43, 2.82, 35.69], [-9.43, 4.62, 34.55], [-11.42, 1.03, 34.56], [-8.55, 1.9, 34.56], [-0.8, 3.74, 34.56], [-10.43, 2.82, 33.34], [-1.79, 5.53, 33.34], [-0.82, 1.9, 32.2], [-8.51, 3.74, 32.19], [-11.42, 4.64, 32.2], [-9.43, 1.01, 32.2], [-1.81, 5.53, 30.93], [-10.42, 2.82, 31.11], [-9.44, 4.58, 29.83], [-11.39, 1.04, 29.84], [-8.56, 1.92, 29.83], [-0.77, 3.7, 29.87], [-10.43, 2.78, 28.44], [-1.77, 5.49, 28.81], [-0.88, 1.77, 27.59], [-8.52, 3.83, 27.59], [0.06, 4.59, 27.6], [-9.34, 1.01, 27.53]], "largest_force_eV_per_A": 0.074}, "run_times": ["structure search with the learned potential PET-MAD and D3 (150 atoms): 405 s on 16 vCPUs (AMD EPYC).", "r²SCAN+rVV10 potentials and edges of a bulk crystal in our DFT code (3 atoms): 9 s on 16 vCPUs (Intel Xeon).", "HSE06 band edges of a bulk crystal in our DFT code (3 atoms): 5 s on 16 vCPUs (Intel Xeon).", "r²SCAN+rVV10 relaxation of a slab in our DFT code, 8 runs (60 to 150 atoms): 54 to 2,151 s each on 16 vCPUs (AMD EPYC, Intel Xeon).", "r²SCAN+rVV10 single point of a slab in our DFT code, 2 runs (150 atoms): 164 to 283 s each on 60 vCPUs (Intel Xeon).", "r²SCAN+rVV10 single point of a slab in our DFT code, 5 runs (60 to 150 atoms): 67 to 477 s each on 16 vCPUs (AMD EPYC, Intel Xeon)."]}